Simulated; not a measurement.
{"formula": "Sr5Ga5Si", "space_group": "P-6m2", "property": "orbital make-up of the electronic states", "method": {"name": "r²SCAN, with Löwdin's projections of the states", "program": "our DFT code", "known_error": "In our tests on 61 crystals, our DFT code and VASP agreed within 0.05 eV on a centre and 1 point on a share nine times in ten, but another choice of orbitals often changes a share by 10 to 60% of itself, and typically moves a centre by 0.1 eV, or by 0.3 for an early metal's d and 0.7 for a metal's p."}, "notes": ["Our DFT code projects the states on free atoms' orbitals, made orthogonal by Löwdin's method, and our own script averages over energy, so counts and shares are approximate.", "A shell's centre is the mean energy of the middle 80% of its filled states, over all its element's atoms, and its marks are the means around their 10% and 90% points. Its count includes its share of the bonds, so a formally empty shell has one too.", "Energies are from the Fermi level, and states are counted down to −17 eV. A shell may have gaps between its marks, so its centre is a mean and needn't be a level. Weight in a distant band can pull a mark far out, and the centre too.", "Densities of states are of both spins, and are converged to about 5%, except beside narrow peaks and in dips. Those at the Fermi level are averaged over about 0.1 eV, so beside a steep edge they take in its tail.", "The rest of the states lies in shells that aren't named, such as most elements' outer s, or in no orbital, as between the atoms. Most metals' empty p shells aren't projected on, so their neighbours' counts and shares take in part of that weight.", "The empty d shell of Sr is projected on for the shares, and not for the counts.", "The d shell of Sr is wide enough to take in part of the neighbours' states, so its weight at the Fermi level can be too high."], "structure": {"cell": {"a": 5.691, "c": 10.418}, "sites": [["Sr", "1a", 0, 0, 0], ["Sr", "2h", "1/3", "2/3", 0.323], ["Sr", "2i", "2/3", "1/3", 0.1956], ["Ga", "2g", 0, 0, 0.3097], ["Ga", "3k", 0.8237, 0.1763, 0.5], ["Si", "1c", "1/3", "2/3", 0]], "relaxed_in": "r²SCAN", "starting_structure": "a guess, made by putting other elements into a known structure and scaling its cell"}, "values": {"filled_shells": {"Ga 4s": {"electrons_per_atom": 1.2, "centre_eV": -6.05, "lower_mark_eV": -9.4, "upper_mark_eV": -2.6}, "Ga 4p": {"electrons_per_atom": 2.6, "centre_eV": -2.5, "lower_mark_eV": -7.1, "upper_mark_eV": -0.4}, "Si 3p": {"electrons_per_atom": 4.1, "centre_eV": -1.2, "lower_mark_eV": -2.0, "upper_mark_eV": -0.5}}, "states_at_the_fermi_level_per_eV_per_atom": 0.34, "mean_states_per_eV_per_atom_in_ranges_from_the_fermi_level": {"−1.5 to 0 eV": 0.58, "−0.3 to 0 eV": 0.43, "0 to 0.3 eV": 0.26, "0 to 1.5 eV": 0.4}, "shares_at_the_fermi_level_percent": {"Ga 4p": 43, "Sr 4d": 38, "Si 3p": 10, "Ga 4s": 3, "the rest": 6}, "states_at_the_fermi_level_per_eV_per_atom_of_its_element": {"Sr 4d": 0.29, "Ga 4s": 0.023, "Ga 4p": 0.32, "Si 3p": 0.39}}, "ground_state": {"method": "r²SCAN", "program": "our DFT code", "energy_above_hull_meV_per_atom": 76, "magnetic_order": "none"}, "notes_on_the_results": {"notes": ["Within 1.5 eV of the Fermi level the density of states, per eV and atom and averaged over about 0.1 eV, is highest (0.82) at −1.10 eV. It stays above half of that from −1.98 to −0.73 eV, which reaches beyond those 1.5 eV. Within 1.5 eV of the Fermi level it is lowest (0.098) at +0.45 eV."]}, "run_times": {"this_property": ["Our DFT code, r²SCAN single point with density of states, 2 runs (11 atoms, 196 k-points, 1,183-point k-mesh for the density of states): 41 to 51 s each on 16 vCPUs (Intel Xeon).", "Of these, the runs added for the analysis of the shells (methods run: r²SCAN) used 11 vCPU-minutes.", "Of these, the runs added for the analysis of the Fermi level (methods run: r²SCAN) used 14 vCPU-minutes.", "A calculation may also rest on runs that weren't added for it."]}}